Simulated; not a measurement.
{"material": "R-3m Ba₃As₂O₈(0001) on Fd-3m MgRh₂O₄(111)", "family": "junctions of semiconductors and insulators", "design": {"substrate": "MgRh2O4", "film": "Ba3As2O8", "fit": 1}, "method": "One abrupt interface between two stoichiometric slabs in vacuum, at 0 K, with the film strained to the substrate. Indices are on the axes of each space group's standard setting. Each crystal was relaxed beforehand in r²SCAN+rVV10 in VASP. The learned potential PET-MAD ranked its faces and endings, and with D3 chose the arrangement, and but for magnetic metals and some other magnets set the film's thinning and inner displacements and each slab's far face, which DFT holds as they are. r²SCAN+rVV10 in our DFT code (PAW, 480 eV, dipole correction) relaxed up to 6 Å on each side of the interface, and the same atoms of each slab alone, for up to three pairs of endings. The values are those of the pair with the highest work of separation less the cost of its two cuts, which is the potential's less what the bare slabs gain in DFT. Band edges are those of the unstrained bulk crystals in HSE06, plus any spin–orbit shift from r²SCAN in VASP, lined up by the atoms' potentials in each slab's middle, and followed to the interface along any field there.", "check_against_measurements": {"summary": "The valence offsets were compared with published measurements on 103 pairs, whatever face was measured, and the conduction offsets on 40, many of them derived from measured gaps. They were 0.91 and 0.93 eV off (root mean square). Half of the valence offsets were within 0.38 eV, but 19 missed by over 1 eV, and the worst by 3.9 eV. Sorted afterwards, those with a face that is said to be made neutral by a partly filled plane, or with a warning of a field, did no better than predicting no change, and those with a gap of over 6 eV were about 1.2 eV off. The work and the dipole are unchecked. About a fifth of the library was added after this comparison: most of its magnets, ordered alloys and semimetals, every crystal of over 24 atoms, and those with Pr, Nd or a noble gas.", "properties": {"valence offset": {"bar": "missed, with a mean error in a change of 0.92 eV, against a bar of 0.35 and 1.76 for predicting no change", "least_change_taken_as_resolved": "0.95 eV"}, "conduction offset": {"bar": "missed, with a mean error in a change of 0.70 eV, against a bar of 0.35 and 1.42 for predicting no change", "least_change_taken_as_resolved": "0.95 eV"}}}, "known_limit": "Our DFT code often warns that a k-mesh, which is shifted off Γ, lacks the crystal's symmetry. For 107 bulk crystals with that warning, the HSE06 gaps were within 0.1 eV of VASP's. Its effect on the slabs is untested.", "warnings": ["Nothing tests how far the two crystals would react in time, or whether this interface could be grown. Other faces, endings or oxygen contents can give very different values."], "caution": "Some of these results are doubtful; see the notes after them.", "substrate": {"formula": "MgRh2O4", "space_group": "Fd-3m", "lattice_lengths_A": [8.526, 8.526, 8.526], "face": "(111)", "cells_in_the_ending": 2, "outer_planes_before_relaxing": "Rh, Mg₂ at 0.6 Å, O₈ at 1.3 Å, Rh₆ at 2.5 Å", "on_the_relaxed_bare_face": "each element's outermost atom lies at a depth of 0.0 Å for Rh, 1.1 Å for Mg and 1.3 Å for O", "hse06_gap_eV": 3.12, "r2scan_rvv10_gap_without_spin_orbit_coupling_eV": 1.57, "spin_orbit_coupling_included": true, "bare_ionisation_energy_eV": 4.89, "bare_electron_affinity_eV": 1.77}, "film": {"formula": "Ba3As2O8", "space_group": "R-3m", "lattice_lengths_A": [5.752, 5.752, 21.204], "face": "(0001)", "cells_in_the_ending": 1, "outer_planes_before_relaxing": "Ba, O₃ at 0.6 Å, As at 1.1 Å, BaO₂ at 2.7 Å", "on_the_relaxed_bare_face": "each element's outermost atom lies at a depth of 0.0 Å for Ba, 0.4 Å for O and 1.0 Å for As", "note": "The lattice lengths are the unstrained crystal's, and the bare levels the strained film's.", "hse06_gap_eV": 6.27, "r2scan_rvv10_gap_without_spin_orbit_coupling_eV": 5.1, "spin_orbit_coupling_included": true, "bare_ionisation_energy_eV": 5.83, "bare_electron_affinity_eV": -0.44}, "fit": "2 cells of Ba₃As₂O₈(0001) on 2 of MgRh₂O₄(111), with [1-210] along [1-10], in 63.0 Å² and 218 atoms; the film is strained by +4.8% and +4.8% in the plane and −2.6% along its normal", "values": {"valence_offset_eV": -2.29, "conduction_offset_eV": 0.86, "work_of_separation_J_per_m2": 1.9, "shortest_distance_across_A": 2.0, "interface_dipole_eV": -1.35, "alignment": "straddling (type I), with the lower conduction edge in MgRh₂O₄ and the higher valence edge in MgRh₂O₄"}, "standard_errors": {}, "definitions": {"valence_offset_eV": "The film's valence edge less the substrate's.", "conduction_offset_eV": "The film's conduction edge less the substrate's.", "work_of_separation_J_per_m2": "The energy to part the interface into two relaxed slabs, with the film still strained.", "shortest_distance_across_A": "The shortest distance between an atom of the substrate and one of the film.", "interface_dipole_eV": "How far joining raises the film's levels against the substrate's, from where a common vacuum level puts them."}, "search": ["the learned potential PET-MAD, with D3's dispersion, relaxed 32 placings, and has a work of separation of 1.91 J/m² for this one", "MgRh₂O₄(111) is made neutral by a partly filled outer plane, and ends, before relaxing and in 2 cells of its face, in Rh, Mg₂ at 0.6 Å, O₈ at 1.3 Å, Rh₆ at 2.5 Å", "Ba₃As₂O₈ ends, before relaxing and in one cell of its face, in Ba, O₃ at 0.6 Å, As at 1.1 Å, BaO₂ at 2.7 Å"], "other_endings": [], "bonding": "shortest distance across 2.00 Å (O–Mg, the film's atom first); contacts within 1.17 times their covalent radii and 0.7 Å of both atoms' shortest: O–Mg 3.2 per nm² at 2.00–2.02 Å, O–Rh 3.2 per nm² at 2.17–2.18 Å, Ba–O 9.5 per nm² at 2.48–3.17 Å, Ba–Rh 3.2 per nm² at 2.84–3.29 Å", "structure": {"cell_A": [[-3.015, 5.221, 0.0], [-9.044, -5.221, 0.0], [0.0, 0.0, 57.6]], "symbols": "Rh Mg Mg O O O O O O O O Rh Rh Rh Rh Rh Rh O O O O O O O O Mg Mg Rh Rh Mg Mg O O O O O O O O Rh Rh Rh Rh Rh Rh O O O O O O O O Mg Mg Rh Rh Mg Mg O O O O O O O O Rh Rh Rh Rh Rh Rh O O O O O O O O Mg Mg Rh Rh Mg Mg O O O O O O O O Rh Rh Rh Rh Rh Rh O O O O O O O O Mg Mg Rh Rh Mg Mg O O O O O O O O Rh Rh Rh Rh Rh Rh O O O O O O O O Mg Mg Rh Ba O O O As O Ba O As O O O Ba Ba O O O As O Ba O As O O O Ba Ba O O O As O Ba O As O O O Ba Ba O O O As O Ba O As O O O Ba Ba O O O As O Ba O As O O O Ba Ba O O O As O Ba O As O O O Ba", "substrate_atoms": 140, "positions_from_the_learned_potential_A": [[-9.07, 1.72, 6.57], [-3.06, 5.19, 7.63], [-6.01, 0.01, 7.62], [-1.6, 0.93, 8.03], [-10.42, 0.94, 7.85], [-3.01, 3.37, 8.04], [-7.68, 0.94, 7.83], [-4.45, 0.91, 8.04], [-6.04, -1.9, 7.83], [-6.03, 3.48, 8.06], [-9.05, -1.74, 8.04], [-7.54, -2.61, 9.05], [-7.54, 2.61, 9.05], [-9.05, -0.01, 9.05], [-4.51, 2.61, 9.07], [-1.52, 2.6, 9.07], [-3.01, 0.01, 9.07], [-9.05, 1.74, 10.18], [-3.01, 1.74, 10.2], [-10.41, -0.91, 10.25], [-4.63, 4.29, 10.27], [-9.01, -3.34, 10.25], [-4.43, -0.97, 10.25], [-7.66, -0.94, 10.23], [-6.07, 1.87, 10.25], [-3.02, 5.22, 10.92], [-6.02, 0.0, 10.93], [-6.03, 3.48, 11.53], [-9.04, -1.74, 11.53], [-9.04, 1.74, 12.15], [-3.01, 1.74, 12.15], [-7.65, -2.54, 12.81], [-4.41, -2.54, 12.81], [-9.04, -0.13, 12.81], [-4.64, 2.68, 12.81], [-10.44, -2.54, 12.81], [-3.01, -0.13, 12.81], [-12.06, 0.0, 12.91], [-6.03, -0.0, 12.91], [-4.52, -0.87, 14.0], [-4.52, 4.35, 14.0], [-6.03, 1.74, 14.0], [-10.55, -0.87, 14.0], [-7.54, -0.87, 14.0], [-9.04, -3.48, 14.0], [-6.03, 3.48, 15.09], [-9.04, -1.74, 15.09], [-7.42, 0.8, 15.18], [-10.67, 0.8, 15.18], [-6.03, -1.61, 15.18], [-1.39, 0.8, 15.18], [-4.64, 0.8, 15.18], [-3.01, 3.61, 15.18], [-9.04, 1.74, 15.84], [-3.01, 1.74, 15.84], [-12.06, 0.0, 16.46], [-6.03, 0.0, 16.46], [-6.03, 3.48, 17.07], [-9.04, -1.74, 17.07], [-4.64, -0.8, 17.74], [-1.39, -0.8, 17.74], [-6.03, 1.61, 17.74], [-10.67, -0.8, 17.74], [-7.42, -0.8, 17.74], [-9.04, -3.61, 17.74], [-9.04, 1.74, 17.83], [-3.01, 1.74, 17.83], [-1.51, 0.87, 18.92], [-10.55, 0.87, 18.92], [-3.01, 3.48, 18.92], [-7.54, 0.87, 18.92], [-4.52, 0.87, 18.92], [-6.03, -1.74, 18.92], [-12.06, 0.0, 20.01], [-6.03, 0.0, 20.01], [-4.41, 2.54, 20.1], [-7.65, 2.54, 20.1], [-3.01, 0.13, 20.1], [-7.42, -2.68, 20.1], [-1.62, 2.54, 20.1], [-9.04, 0.13, 20.1], [-6.03, 3.48, 20.77], [-9.04, -1.74, 20.77], [-9.04, 1.74, 21.38], [-3.01, 1.74, 21.38], [-12.06, 0.0, 22.0], [-6.03, 0.0, 22.0], [-1.62, 0.94, 22.66], [-10.44, 0.94, 22.66], [-3.01, 3.35, 22.66], [-7.65, 0.94, 22.66], [-4.41, 0.94, 22.66], [-6.03, -1.87, 22.66], [-6.03, 3.48, 22.75], [-9.04, -1.74, 22.75], [-7.54, -2.61, 23.84], [-7.54, 2.61, 23.84], [-9.04, 0.0, 23.84], [-4.52, 2.61, 23.84], [-1.51, 2.61, 23.84], [-3.01, -0.0, 23.84], [-9.04, 1.74, 24.93], [-3.01, 1.74, 24.93], [-10.44, -0.94, 25.03], [-1.62, -0.94, 25.03], [-9.04, -3.35, 25.03], [-4.41, -0.94, 25.03], [-7.65, -0.94, 25.03], [-6.03, 1.87, 25.03], [-9.04, -5.22, 25.68], [-6.03, 0.0, 25.7], [-3.02, -1.74, 26.3], [-9.04, -1.74, 26.31], [-6.03, -3.48, 26.93], [-3.0, 1.75, 26.93], [-7.63, -2.5, 27.58], [-4.4, -2.53, 27.61], [-9.0, -0.13, 27.58], [-4.64, 2.67, 27.55], [-10.43, -2.54, 27.58], [-3.03, -0.13, 27.55], [-9.01, -5.2, 27.63], [-6.0, 0.02, 27.68], [-4.49, -0.84, 28.78], [-1.48, -0.85, 28.72], [-5.99, 1.77, 28.78], [-10.54, -0.84, 28.76], [-7.5, -0.84, 28.78], [-9.02, -3.49, 28.76], [-2.96, -1.71, 29.81], [-9.04, -1.74, 29.76], [-7.31, 0.81, 30.03], [-7.52, -4.34, 29.78], [-5.98, -1.5, 30.04], [-1.41, 0.81, 29.84], [-4.61, 0.83, 29.9], [-3.02, 3.61, 29.84], [-5.96, -3.43, 30.38], [-2.95, 1.79, 30.39], [-5.96, 0.05, 31.37], [-7.75, -4.45, 51.03], [-3.12, 3.29, 50.6], [-1.72, 0.89, 50.58], [-9.38, -1.93, 50.61], [-1.72, 2.5, 50.03], [-10.76, 0.73, 48.66], [-1.73, -0.99, 48.61], [-1.72, 2.52, 48.34], [-10.77, 0.74, 46.97], [-3.31, -0.03, 46.45], [-4.74, 2.35, 46.44], [-0.14, -0.03, 46.45], [-1.72, 2.48, 45.86], [-1.72, -0.98, 44.32], [-9.18, -3.69, 43.72], [-10.76, -0.85, 43.73], [-3.31, 1.53, 43.72], [-7.75, -4.47, 43.17], [-4.74, 4.21, 41.81], [-1.72, 2.49, 41.64], [-4.74, 0.76, 41.48], [-4.74, 4.22, 40.12], [-3.31, 3.45, 39.57], [-1.72, 0.61, 39.56], [-3.15, -1.77, 39.57], [-10.76, 0.74, 38.98], [-1.72, 2.5, 37.43], [-3.17, -0.23, 36.84], [-4.79, 2.6, 36.89], [-0.34, -0.2, 36.69], [-4.79, 4.19, 36.25], [-2.3, 2.13, 35.0], [-7.58, -4.35, 34.76], [-4.93, 4.05, 34.57], [-1.88, 2.4, 33.4], [-9.46, -3.57, 33.01], [-10.84, -1.17, 33.03], [-3.08, 1.71, 32.39], [-1.5, -0.86, 32.02], [-4.74, 0.77, 51.03], [-6.13, -1.93, 50.6], [-7.75, 0.89, 50.58], [-3.35, -1.93, 50.61], [-4.74, -2.72, 50.03], [-4.73, 0.73, 48.66], [-7.76, -0.99, 48.61], [-4.73, -2.7, 48.34], [-4.74, 0.74, 46.97], [-9.34, -0.03, 46.45], [-7.75, -2.87, 46.44], [-6.16, -0.03, 46.45], [-7.75, 2.48, 45.86], [-7.75, -0.98, 44.32], [-6.16, 1.53, 43.72], [-4.74, -0.85, 43.73], [-9.34, 1.53, 43.72], [-4.74, 0.76, 43.17], [-7.75, -1.01, 41.81], [-4.74, -2.73, 41.64], [-7.75, -4.46, 41.48], [-7.75, -1.0, 40.12], [-6.33, -1.77, 39.57], [-7.75, 0.61, 39.56], [-9.18, -1.77, 39.57], [-4.73, 0.74, 38.98], [-4.74, -2.72, 37.43], [-9.17, -0.19, 36.85], [-7.76, -2.62, 36.88], [-6.36, -0.18, 36.77], [-7.77, -1.01, 36.3], [-7.91, 2.38, 34.79], [-4.7, 0.81, 34.76], [-7.88, -1.1, 34.62], [-4.66, -2.68, 33.14], [-6.22, 1.77, 32.66], [-4.62, -1.02, 32.69], [-6.0, -3.45, 32.37], [-8.33, -1.31, 32.13]], "relaxed_positions_A": [[-9.07, 1.72, 6.57], [-3.06, 5.19, 7.63], [-6.01, 0.01, 7.62], [-1.6, 0.93, 8.03], [-10.42, 0.94, 7.85], [-3.01, 3.37, 8.04], [-7.68, 0.94, 7.83], [-4.45, 0.91, 8.04], [-6.04, -1.9, 7.83], [-6.03, 3.48, 8.06], [-9.05, -1.74, 8.04], [-7.54, -2.61, 9.05], [-7.54, 2.61, 9.05], [-9.05, -0.01, 9.05], [-4.51, 2.61, 9.07], [-1.52, 2.6, 9.07], [-3.01, 0.01, 9.07], [-9.05, 1.74, 10.18], [-3.01, 1.74, 10.2], [-10.41, -0.91, 10.25], [-4.63, 4.29, 10.27], [-9.01, -3.34, 10.25], [-4.43, -0.97, 10.25], [-7.66, -0.94, 10.23], [-6.07, 1.87, 10.25], [-3.02, 5.22, 10.92], [-6.02, 0.0, 10.93], [-6.03, 3.48, 11.53], [-9.04, -1.74, 11.53], [-9.04, 1.74, 12.15], [-3.01, 1.74, 12.15], [-7.65, -2.54, 12.81], [-4.41, -2.54, 12.81], [-9.04, -0.13, 12.81], [-4.64, 2.68, 12.81], [-10.44, -2.54, 12.81], [-3.01, -0.13, 12.81], [-12.06, 0.0, 12.91], [-6.03, 0.0, 12.91], [-4.52, -0.87, 14.0], [-4.52, 4.35, 14.0], [-6.03, 1.74, 14.0], [-10.55, -0.87, 14.0], [-7.54, -0.87, 14.0], [-9.04, -3.48, 14.0], [-6.03, 3.48, 15.09], [-9.04, -1.74, 15.09], [-7.42, 0.8, 15.18], [-10.67, 0.8, 15.18], [-6.03, -1.61, 15.18], [-1.39, 0.8, 15.18], [-4.64, 0.8, 15.18], [-3.01, 3.61, 15.18], [-9.04, 1.74, 15.84], [-3.01, 1.74, 15.84], [-12.06, 0.0, 16.46], [-6.03, 0.0, 16.46], [-6.03, 3.48, 17.07], [-9.04, -1.74, 17.07], [-4.64, -0.8, 17.74], [-1.39, -0.8, 17.74], [-6.03, 1.61, 17.74], [-10.67, -0.8, 17.74], [-7.42, -0.8, 17.74], [-9.04, -3.61, 17.74], [-9.04, 1.74, 17.83], [-3.01, 1.74, 17.83], [-1.51, 0.87, 18.92], [-10.55, 0.87, 18.92], [-3.01, 3.48, 18.92], [-7.54, 0.87, 18.92], [-4.52, 0.87, 18.92], [-6.03, -1.74, 18.92], [-12.06, 0.0, 20.01], [-6.03, 0.0, 20.01], [-4.41, 2.54, 20.1], [-7.65, 2.54, 20.1], [-3.01, 0.13, 20.1], [-7.42, -2.68, 20.1], [-1.62, 2.54, 20.1], [-9.04, 0.13, 20.1], [-6.03, 3.48, 20.77], [-9.04, -1.74, 20.77], [-9.04, 1.74, 21.38], [-3.01, 1.74, 21.38], [-12.06, 0.0, 22.0], [-6.03, 0.0, 22.0], [-1.62, 0.94, 22.66], [-10.44, 0.94, 22.66], [-3.01, 3.35, 22.66], [-7.65, 0.94, 22.66], [-4.41, 0.94, 22.66], [-6.03, -1.87, 22.66], [-6.03, 3.48, 22.75], [-9.04, -1.74, 22.75], [-7.54, -2.61, 23.84], [-7.54, 2.61, 23.84], [-9.04, 0.0, 23.84], [-4.52, 2.61, 23.84], [-1.51, 2.61, 23.84], [-3.01, 0.0, 23.84], [-9.04, 1.74, 24.93], [-3.01, 1.74, 24.93], [-10.44, -0.94, 25.03], [-1.62, -0.94, 25.03], [-9.04, -3.35, 25.03], [-4.41, -0.94, 25.03], [-7.65, -0.94, 25.03], [-6.03, 1.87, 25.03], [-9.04, -5.22, 25.68], [-6.03, 0.0, 25.71], [-3.01, -1.74, 26.3], [-9.04, -1.74, 26.31], [-6.02, -3.47, 26.92], [-3.0, 1.75, 26.91], [-7.62, -2.49, 27.59], [-4.4, -2.54, 27.62], [-8.99, -0.13, 27.58], [-4.63, 2.68, 27.56], [-10.43, -2.54, 27.59], [-3.01, -0.13, 27.56], [-9.0, -5.19, 27.65], [-6.0, 0.02, 27.7], [-4.48, -0.84, 28.79], [-1.47, -0.85, 28.73], [-5.98, 1.77, 28.79], [-10.53, -0.84, 28.77], [-7.49, -0.84, 28.79], [-9.01, -3.48, 28.77], [-2.95, -1.7, 29.81], [-9.04, -1.74, 29.78], [-7.31, 0.81, 30.04], [-7.52, -4.34, 29.75], [-5.97, -1.51, 30.04], [-1.39, 0.82, 29.82], [-4.58, 0.84, 29.88], [-3.01, 3.62, 29.82], [-5.95, -3.43, 30.39], [-2.95, 1.78, 30.37], [-5.97, 0.04, 31.4], [-7.77, -4.47, 51.0], [-3.13, 3.27, 50.58], [-1.74, 0.87, 50.56], [-9.39, -1.94, 50.58], [-1.74, 2.48, 50.0], [-10.78, 0.72, 48.63], [-1.74, -1.01, 48.59], [-1.73, 2.51, 48.31], [-10.78, 0.73, 46.94], [-3.33, -0.05, 46.42], [-4.75, 2.34, 46.41], [-0.15, -0.05, 46.42], [-1.74, 2.46, 45.83], [-1.74, -1.0, 44.29], [-9.19, -3.71, 43.7], [-10.78, -0.87, 43.71], [-3.33, 1.52, 43.7], [-7.77, -4.48, 43.15], [-4.75, 4.2, 41.79], [-1.74, 2.47, 41.62], [-4.75, 0.75, 41.45], [-4.75, 4.21, 40.09], [-3.33, 3.43, 39.54], [-1.74, 0.6, 39.53], [-3.17, -1.79, 39.54], [-10.78, 0.72, 38.95], [-1.74, 2.49, 37.41], [-3.18, -0.24, 36.86], [-4.8, 2.59, 36.9], [-0.36, -0.21, 36.68], [-4.81, 4.18, 36.25], [-2.34, 2.1, 34.99], [-7.56, -4.33, 34.73], [-4.98, 4.03, 34.58], [-1.9, 2.38, 33.41], [-9.48, -3.58, 33.03], [-10.87, -1.18, 33.07], [-3.09, 1.71, 32.38], [-1.53, -0.88, 32.02], [-4.75, 0.76, 51.0], [-6.15, -1.95, 50.58], [-7.77, 0.87, 50.56], [-3.36, -1.94, 50.58], [-4.75, -2.74, 50.0], [-4.75, 0.72, 48.63], [-7.77, -1.01, 48.59], [-4.75, -2.72, 48.31], [-4.75, 0.73, 46.94], [-9.36, -0.05, 46.42], [-7.77, -2.88, 46.41], [-6.18, -0.05, 46.42], [-7.77, 2.46, 45.83], [-7.77, -1.0, 44.29], [-6.18, 1.51, 43.7], [-4.75, -0.87, 43.71], [-9.36, 1.52, 43.7], [-4.75, 0.74, 43.15], [-7.77, -1.03, 41.79], [-4.75, -2.75, 41.62], [-7.77, -4.47, 41.45], [-7.77, -1.01, 40.09], [-6.34, -1.79, 39.54], [-7.77, 0.6, 39.53], [-9.2, -1.79, 39.54], [-4.75, 0.72, 38.95], [-4.75, -2.74, 37.41], [-9.18, -0.2, 36.85], [-7.77, -2.63, 36.89], [-6.38, -0.2, 36.78], [-7.79, -1.02, 36.31], [-7.92, 2.36, 34.8], [-4.72, 0.8, 34.74], [-7.89, -1.12, 34.63], [-4.66, -2.68, 33.14], [-6.21, 1.79, 32.67], [-4.59, -1.03, 32.7], [-6.0, -3.46, 32.39], [-8.36, -1.32, 32.12]], "largest_force_eV_per_A": 0.074}, "notes_on_the_results": {"warnings": ["Alone, the slab of MgRh₂O₄ has states deep in its gap, as a face that isn't fully reconstructed does. Its bare levels, the dipole and the work may therefore be far from a real surface's, and so may the line-up where the crystals hardly bond.", "In the slab of Ba₃As₂O₈, the elements' potentials have shifted from the bulk's by amounts that differ by 0.35 eV, and their mean places its edges.", "The joined cell has next to no gap in r²SCAN, so the offsets depend on how the states there are filled."]}, "run_times": ["structure search with the learned potential PET-MAD and D3 (218 atoms): 496 s on 16 vCPUs (AMD EPYC).", "r²SCAN+rVV10 potentials and edges of a bulk crystal in our DFT code, 2 runs (13 to 14 atoms): 6 to 8 s each on 16 vCPUs (AMD EPYC).", "HSE06 band edges of a bulk crystal in our DFT code, 2 runs (13 to 14 atoms): 12 to 15 s each on 16 vCPUs (AMD EPYC).", "r²SCAN+rVV10 relaxation of a slab in our DFT code, 3 runs (78 to 218 atoms): 63 to 1,188 s each on 16 vCPUs (AMD EPYC).", "r²SCAN+rVV10 single point of a slab in our DFT code, 3 runs (78 to 218 atoms): 31 to 407 s each on 16 vCPUs (AMD EPYC, Intel Xeon)."]}